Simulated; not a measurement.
{"formula": "MgAu2Al", "space_group": "P6_3/mmc", "property": "orbital make-up of the electronic states", "method": {"name": "r²SCAN, with Löwdin's projections of the states", "program": "our DFT code", "known_error": "In our tests on 61 crystals, our DFT code and VASP agreed within 0.05 eV on a centre and 1 point on a share nine times in ten, but another choice of orbitals often changes a share by 10 to 60% of itself, and typically moves a centre by 0.1 eV, or by 0.3 for an early metal's d and 0.7 for a metal's p."}, "notes": ["Our DFT code projects the states on free atoms' orbitals, made orthogonal by Löwdin's method, and our own script averages over energy, so counts and shares are approximate.", "A shell's centre is the mean energy of the middle 80% of its filled states, over all its element's atoms, and its marks are the means around their 10% and 90% points. Its count includes its share of the bonds, so a formally empty shell has one too.", "Energies are from the Fermi level, and states are counted down to −12 eV, or −17 for Al 3p. A shell may have gaps between its marks, so its centre is a mean and needn't be a level. Weight in a distant band can pull a mark far out, and the centre too.", "Densities of states are of both spins, and are converged to about 5%, except beside narrow peaks and in dips. Those at the Fermi level are averaged over about 0.1 eV, so beside a steep edge they take in its tail.", "These states are calculated without spin–orbit coupling, which would split Au 5d."], "caution": "Some of these results are doubtful; see the notes after them.", "structure": {"cell": {"a": 4.372, "c": 8.63}, "sites": [["Mg", "2c", "1/3", "2/3", 0.25], ["Au", "4f", "1/3", "2/3", 0.5869], ["Al", "2a", 0, 0, 0]], "relaxed_in": "r²SCAN", "starting_structure": "a guess, made by putting other elements into another crystal's structure, and relaxing or resizing it with learned potentials"}, "values": {"filled_shells": {"Au 5d": {"electrons_per_atom": 9.7, "centre_eV": -5.47, "lower_mark_eV": -6.9, "upper_mark_eV": -3.8}, "Al 3p": {"electrons_per_atom": 2.7, "centre_eV": -3.83, "lower_mark_eV": -7.6, "upper_mark_eV": -0.6}}, "states_at_the_fermi_level_per_eV_per_atom": 0.21, "mean_states_per_eV_per_atom_in_ranges_from_the_fermi_level": {"−1.5 to 0 eV": 0.31, "−0.3 to 0 eV": 0.22, "0 to 0.3 eV": 0.2, "0 to 1.5 eV": 0.22}, "shares_at_the_fermi_level_percent": {"Al 3p": 45, "Au 5d": 13, "the rest": 42}, "states_at_the_fermi_level_per_eV_per_atom_of_its_element": {"Au 5d": 0.055, "Al 3p": 0.38}}, "ground_state": {"method": "r²SCAN", "program": "our DFT code", "energy_above_hull_meV_per_atom": 0, "magnetic_order": "none"}, "notes_on_the_results": {"notes": ["Within 1.5 eV of the Fermi level the density of states, per eV and atom and averaged over about 0.1 eV, is highest (0.38) at −0.95 eV. Within 1.5 eV of the Fermi level it is lowest (0.15) at +0.85 eV.", "The rest of the states lies in shells that aren't named, such as most elements' outer s, or in no orbital, as between the atoms. At the Fermi level it is so large that the named shells are a poor description. Most metals' empty p shells aren't projected on, so their neighbours' counts and shares take in part of that weight.", "The remaining notes are on the crystal's structure and ground state.", "Learned potentials relaxed some other structures of this formula and put them higher, and DFT didn't calculate them, so one may still be lower."]}, "run_times": {"this_property": ["Our DFT code, r²SCAN single point with density of states (8 atoms, 324 k-points, 2,312-point k-mesh for the density of states): 22 s on 4 vCPUs (AMD EPYC)."]}}